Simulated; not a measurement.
{"formula": "FrAlS2", "space_group": "C2/c", "property": "orbital make-up of the electronic states", "method": {"name": "r²SCAN+rVV10, with Löwdin's projections of the states", "program": "our DFT code", "known_error": "In our tests on 61 crystals, our DFT code and VASP agreed within 0.05 eV on a centre and 1 point on a share nine times in ten, but another choice of orbitals often changes a share by 10 to 60% of itself, and typically moves a centre by 0.1 eV, or by 0.3 for an early metal's d and 0.7 for a metal's p."}, "notes": ["Our DFT code projects the states on free atoms' orbitals, made orthogonal by Löwdin's method, and our own script averages over energy, so counts and shares are approximate.", "A shell's centre is the mean energy of the middle 80% of its filled states, over all its element's atoms, and its marks are the means around their 10% and 90% points. Its count includes its share of the bonds, so a formally empty shell has one too.", "Energies are from the valence-band top, and states are counted down to −17 eV. A shell may have gaps between its marks, so its centre is a mean and needn't be a level. Weight in a distant band can pull a mark far out, and the centre too.", "The shares of the highest filled and the lowest empty state are means over any states that are degenerate with them. Those within 0.3 eV can differ, since a flatter band nearby can outweigh that state.", "The values leave out spin–orbit coupling.", "The remaining notes are on the crystal's structure and ground state.", "Nearly all the compounds of Fr from which the hull is built are copies of like elements' compounds, so a missing competing phase is likelier than usual.", "The gap in r²SCAN+rVV10 is typically 20 to 30% too narrow, by our tests."], "caution": "Some of these results are doubtful; see the notes after them.", "values": {"filled_shells": {"Al 3p": {"electrons_per_atom": 1.7, "centre_eV": null, "lower_mark_eV": null, "upper_mark_eV": -1.6}, "S 3p": {"electrons_per_atom": 4.9, "centre_eV": -1.65, "lower_mark_eV": -4.0, "upper_mark_eV": -0.4}}, "shares_within_0.3_eV_of_the_valence_band_top_percent": {"S 3p": 97, "the rest": 2}, "shares_within_0.3_eV_of_the_conduction_band_bottom_percent": {"S 3p": 3, "the rest": 96}, "shares_of_the_highest_filled_state_percent": {"S 3p": 99, "the rest": 1}, "shares_of_the_lowest_empty_state_percent": {"S 3p": 1, "the rest": 99}}, "structure": {"cell": {"a": 7.492, "b": 12.45, "c": 5.795, "beta": 112.42}, "sites": [["Fr", "4e", 0, 0.1474, 0.25], ["Al", "4e", 0, 0.5022, 0.25], ["S", "8f", 0.1773, 0.4024, 0.091]], "relaxed_in": "r²SCAN+rVV10", "starting_structure": "a guess, made by putting other elements into another crystal's structure, with its cell estimated from like compounds, by learned potentials and a fit to DFT's volumes"}, "ground_state": {"method": "r²SCAN+rVV10", "program": "our DFT code", "energy_above_hull_meV_per_atom": 0, "magnetic_order": "none"}, "notes_on_the_results": {"notes": ["Part of Al 3p lies far down, among the s bands, which pull its lower mark down to −12.0 eV, and can pull its centre too, which comes out at −6.06 eV, so neither is given as a value.", "The rest of the states lies in shells that aren't named, such as most elements' outer s, or in no orbital, as between the atoms. At the conduction-band bottom it is so large that the named shells are a poor description. Most metals' empty p shells aren't projected on, so their neighbours' counts and shares take in part of that weight."]}, "run_times": {"this_property": ["Our DFT code, r²SCAN+rVV10 single point with density of states (8 atoms, 80 k-points, 891-point k-mesh for the density of states): 32 s on 16 vCPUs (Intel Xeon)."]}}